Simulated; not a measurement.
{"formula": "Ra3ZnGe2O8", "space_group": "P-3m1", "property": "effective masses", "method": {"name": "r²SCAN without spin–orbit coupling or phonons, as the bare bands' conductivity masses, averaged over each edge's carriers at 300 K", "program": "The DFT code and BoltzTraP2 26.3.1"}, "notes": ["A carrier's mass is the harmonic mean over directions.", "The distance to the next band is the least at one k-point, among the states within 0.1 eV of the edge.", "Spin–orbit coupling on its heavy atoms can change the masses markedly.", "The remaining notes are on the crystal's structure and ground state.", "Nearly all the compounds of Ra from which the hull is built are copies of like elements' compounds, so a missing competing phase is likelier than usual.", "The gap in r²SCAN is typically 20 to 30% too narrow, by our tests."], "caution": "Some of these results are doubtful; see the notes after them.", "structure": {"cell": {"a": 5.819, "c": 7.576}, "sites": [["Ra", "1a", 0, 0, 0], ["Ra", "2d", "1/3", "2/3", 0.3341], ["Zn", "1b", 0, 0, 0.5], ["Ge", "2d", "1/3", "2/3", 0.7655], ["O", "2d", "1/3", "2/3", -0.0076], ["O", "6i", 0.1697, 0.8303, 0.6764]], "relaxed_in": "r²SCAN", "starting_structure": "a guess, made by putting other elements into a known structure and scaling its cell"}, "values": {"electron_mass_mₑ": 0.33, "electron_masses_by_direction_mₑ": {"in the ab plane": 0.32, "along c": 0.35}, "electron_density_of_states_mass_mₑ": 0.32, "effective_density_of_conduction_states_at_300_K_per_cm3": 4.6e+18, "conduction_bottom_at": "Γ", "distance_to_the_next_conduction_band_eV": 2.25, "hole_mass_mₑ": 4.1, "hole_masses_by_direction_mₑ": {"in the ab plane": 7.1, "along c": 2.2}, "hole_density_of_states_mass_mₑ": 9.3, "effective_density_of_valence_states_at_300_K_per_cm3": 7.1e+20, "valence_top_at": "K", "distance_to_the_next_valence_band_eV": 0.0}, "ground_state": {"method": "r²SCAN", "program": "dft", "energy_above_hull_meV_per_atom": 53, "magnetic_order": "none"}, "notes_on_the_results": {"notes": ["With spin–orbit coupling the valence top is at Γ, so the holes' masses may differ from these."], "on_the_method": {"known_error": "We have no test on bands as narrow as its holes', whose masses depend strongly on the functional, and whose real carriers often hop as small polarons, while in our tests the electrons' masses of 12 semiconductors were 8% off HSE06's."}}, "run_times": {"this_property": ["r²SCAN single point with band energies, 2 runs (14 atoms, 48 k-points): 24 s (bands at 38 k-points) and 25 s (bands at 42 k-points) on 4 vCPUs (Intel Xeon).", "r²SCAN single point with band energies, 4 runs (14 atoms, 48 k-points): from 11 s (bands at 253 k-points) to 31 s (bands at 233 k-points) on 16 vCPUs, summing to 98 s.", "BoltzTraP2, band interpolation and Boltzmann transport (14 atoms, 10 bands, 526 irreducible k-points): 22 s on 4 vCPUs (AMD EPYC).", "Together these used 31 vCPU-minutes."]}}